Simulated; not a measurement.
{"formula": "Pd6GaGe", "space_group": "P4/mmm", "property": "plasma frequency and Fermi velocity", "method": {"name": "r²SCAN", "program": "The DFT code and BoltzTraP2 26.3.1", "known_error": "In our tests on 28 metals, its plasma frequencies missed the measured ones by 13% in the median and were mostly too high, most of all in the magnets Fe and FeSn, at 1.7 and 2.6 times the measured."}, "notes": ["BoltzTraP2 interpolated the bands from 405 irreducible k-points. The sums over the Fermi surface are at 300 K, without spin–orbit coupling. The plasma frequency is Drude's, unscreened. All electrons are taken to have one mean free path λ, which isn't calculated. Correlations that make electrons heavier are left out."], "structure": {"cell": {"a": 3.888, "c": 7.79}, "sites": [["Pd", "1a", 0, 0, 0], ["Pd", "1b", 0, 0, 0.5], ["Pd", "4i", 0, 0.5, 0.2501], ["Ga", "1c", 0.5, 0.5, 0], ["Ge", "1d", 0.5, 0.5, 0.5]], "relaxed_in": "r²SCAN", "starting_structure": "a guess, made by putting other elements into a structure that a learned potential had relaxed, and scaling its cell"}, "values": {"plasma_frequency_eV": 3.69, "rms_fermi_velocity_1e5_m_per_s": 3.27, "resistivity_times_mean_free_path_1e-16_ohm_m2": 13.2, "lowest_plasma_frequency_eV": 3.58, "highest_plasma_frequency_eV": 3.74, "resistivity_times_mean_free_path_along_best_axis_1e-16_ohm_m2": 13.1, "resistivity_times_mean_free_path_along_worst_axis_1e-16_ohm_m2": 13.6}, "ground_state": {"method": "r²SCAN", "program": "dft", "energy_above_hull_meV_per_atom": 75, "magnetic_order": "none"}, "notes_on_the_results": {"notes": ["The plasma frequency is 3.74 eV in the ab plane and 3.58 along c, with a root mean square of 3.69. On their own k-mesh, these sums have 0.72 states per eV and atom at the Fermi level.", "The resistivity times λ is 13.1 × 10⁻¹⁶ Ω m² in the ab plane and 13.6 along c, with a harmonic mean of 13.2.", "The remaining notes are on the crystal's structure and ground state.", "Another structure of this formula, one built by analogy with a form of Pt₆GaGe, in space group I-42m, lies 61 meV per atom below the crystal."]}, "run_times": {"this_property": ["r²SCAN single point with band energies, 2 runs (8 atoms, 384 k-points): 15 s (bands at 175 k-points) and 23 s (bands at 72 k-points) on 4 vCPUs (Intel Xeon).", "r²SCAN single point with band energies, 3 runs (8 atoms, 384 k-points): from 7 s to 16 s (both of those: bands at 320 k-points) on 16 vCPUs, summing to 33 s.", "BoltzTraP2, band interpolation and Boltzmann transport, 3 runs (8 atoms, 8 bands): from 3 s (72 irreducible k-points) to 4 s (405 irreducible k-points) on 4 vCPUs (Intel Xeon), summing to 11 s.", "Together these used 12 vCPU-minutes."]}}